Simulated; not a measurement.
{"material": "P6₃/mmc Mo₂GaC(0001) on Imma Zn₂SnO₄(101) [spinel (111)]", "family": "metals on semiconductors and insulators", "design": {"substrate": "Zn2SnO4", "film": "Mo2GaC", "fit": 1}, "method": "One abrupt interface between two stoichiometric slabs in vacuum, at 0 K, with the film strained to the substrate. Indices are on the axes of each space group's standard setting. Each crystal was relaxed beforehand in r²SCAN+rVV10 in VASP. The learned potential PET-MAD ranked its faces and endings, and with D3 chose the arrangement, and but for magnetic metals and some other magnets set the film's thinning and inner displacements and each slab's far face, which DFT holds as they are. r²SCAN+rVV10 in our DFT code (PAW, 480 eV, dipole correction) relaxed up to 6 Å on each side of the interface, and the same atoms of each slab alone, for up to three pairs of endings. The values are those of the pair with the highest work of separation less the cost of its two cuts, which is the potential's less what the bare slabs gain in DFT. Band edges are those of the unstrained bulk crystals in HSE06, plus any spin–orbit shift from r²SCAN in VASP, lined up by the atoms' potentials in each slab's middle, and followed to the interface along any field there.", "check_against_measurements": {"summary": "The barriers were compared with published measurements on 249 pairs, whatever face was measured and with a pair's two barriers related by its measured gap, and were 0.45 eV off for electrons and 0.53 for holes (root mean square), with the largest misses on wide gaps. Their differences between two substrates under one metal beat predicting none, though for electrons only narrowly without the gaps of over 5 eV, but those between two metals on one substrate didn't: they were 0.44 eV off against 0.38, though 70% of those measured at 0.2 eV or more had the right sign. The works were compared with those of 62 pairs, mostly from liquid drops on ceramics or glass and then raised by 28% (the median by which the solid metals' calculated surface energies exceed their liquids' measured surface tensions), and were 0.76 J/m² too high on average, most of all on nitrides, SiC and diamond, and their differences were worse than predicting none (1.04 against 0.54 J/m²). The dipole is unchecked. Where two metals' barriers were calculated to differ by 0.65 eV or more, the measured difference was typically a third of that, so a ranking of metals is the calculation's, and may not hold in real contacts. The 25 electron barriers that were calculated at 0.6 eV or less, with 1.5 eV or more for holes, were 0.5 eV too low on average. About a fifth of the library was added after this comparison: most of its magnets, ordered alloys and semimetals, every crystal of over 24 atoms, and those with Pr, Nd or a noble gas. Eleven electron barriers with those metals, seven of them Cr's, were then 0.77 eV off, or 0.43 without Cr on BN, which was 2.2 eV too low. Three more were stopped unfinished.", "properties": {"electron barrier": {"bar": "missed, with an error in a change of substrate of 0.63 eV, against a bar of 0.40 and 1.31 for predicting no change", "least_change_taken_as_resolved": "0.65 eV"}, "hole barrier": {"bar": "missed, with an error in a change of substrate of 0.80 eV, against a bar of 0.40 and 1.71 for predicting no change", "least_change_taken_as_resolved": "0.8 eV"}}, "failed": {"a barrier's change between two metals on one substrate": "an error of 0.44 eV, against a bar of 0.40 and 0.38 for predicting no change", "work of separation": "an error in a change of 1.04 J/m², against a bar of 0.45 and 0.54 for predicting no change"}}, "known_limit": "Against measurements of liquid metals on crystals with a gap, this method's works of separation did worse than predicting no change. They are those of ideal, clean faces, and can be many times the measured ones, above all on diamond, SiC and nitrides. Our DFT code often warns that a k-mesh, which is shifted off Γ, lacks the crystal's symmetry. For 107 bulk crystals with that warning, the HSE06 gaps were within 0.1 eV of VASP's. Its effect on the slabs is untested.", "warnings": ["Zn₂SnO₄ is a small ordered cell, which stands for a crystal whose mixed atoms are usually disordered. Its gap and band edges may differ from a random one's by a few tenths of an eV.", "Nothing tests how far the two crystals would react in time, or whether this interface could be grown. Other faces, endings or oxygen contents can give very different values."], "caution": "Some of these results are doubtful; see the notes after them.", "substrate": {"formula": "Zn2SnO4", "space_group": "Imma", "lattice_lengths_A": [5.984, 6.236, 8.66], "face": "(101)", "cells_in_the_ending": 2, "outer_planes_before_relaxing": "Zn, Zn₂ at 0.7 Å, O₈ at 1.3 Å, Zn₂Sn₄ at 2.5 Å", "on_the_relaxed_bare_face": "each element's outermost atom lies at a depth of 0.0 Å for Zn, 0.3 Å for O and 1.5 Å for Sn", "hse06_gap_eV": 2.82, "r2scan_rvv10_gap_without_spin_orbit_coupling_eV": 1.53, "spin_orbit_coupling_included": true, "bare_ionisation_energy_eV": 7.36, "bare_electron_affinity_eV": 4.54}, "film": {"formula": "Mo2GaC", "space_group": "P6_3/mmc", "lattice_lengths_A": [3.046, 3.046, 13.104], "face": "(0001)", "cells_in_the_ending": 1, "outer_planes_before_relaxing": "Mo, C at 1.2 Å, Mo at 2.3 Å", "on_the_relaxed_bare_face": "each element's outermost atom lies at a depth of 0.0 Å for Mo, 1.1 Å for C and 4.3 Å for Ga", "note": "The lattice lengths are the unstrained crystal's, and the bare levels the strained film's.", "bare_work_function_eV": 4.73}, "fit": "8 cells of Mo₂GaC(0001) on 2 of Zn₂SnO₄(101), with [11-20] along [1-1-1], in 65.6 Å² and 204 atoms; the film is strained by +2.4% and −0.2% in the plane and −1.4% along its normal", "values": {"electron_barrier_eV": -0.42, "hole_barrier_eV": 3.23, "work_of_separation_J_per_m2": 2.75, "shortest_distance_across_A": 2.2, "interface_dipole_eV": 0.61}, "standard_errors": {"electron_barrier_eV": 0.42, "hole_barrier_eV": 0.42, "interface_dipole_eV": 0.42}, "definitions": {"electron_barrier_eV": "The substrate's conduction edge less the Fermi level.", "hole_barrier_eV": "The Fermi level less the substrate's valence edge.", "work_of_separation_J_per_m2": "The energy to part the interface into two relaxed slabs, with the film still strained.", "shortest_distance_across_A": "The shortest distance between an atom of the substrate and one of the film.", "interface_dipole_eV": "How far joining raises the film's levels against the substrate's, from where a common vacuum level puts them.", "standard_errors": "Rough allowances for tied endings, a field in a slab, charge in r²SCAN's bands or a semimetal's gap on the k-mesh. They aren't statistical, and leave out the method's own error."}, "search": ["the learned potential PET-MAD, with D3's dispersion, relaxed 32 placings of 2 pairs of endings, and has a work of separation of 3.08 J/m² for this one", "Zn₂SnO₄(101) is made neutral by a partly filled outer plane, and ends, before relaxing and in 2 cells of its face, in Zn, Zn₂ at 0.7 Å, O₈ at 1.3 Å, Zn₂Sn₄ at 2.5 Å", "Mo₂GaC ends, before relaxing and in one cell of its face, in Mo, C at 1.2 Å, Mo at 2.3 Å", "Zn₂SnO₄'s indices are on its ordered cell's axes, and its (101) is the (111) face of its parent spinel"], "other_endings": [], "bonding": "shortest distance across 2.20 Å (Mo–O, the film's atom first); contacts within 1.17 times their covalent radii and 0.7 Å of both atoms' shortest: Mo–O 10.7 per nm² at 2.20–2.34 Å, Mo–Zn 13.7 per nm² at 2.57–2.75 Å", "structure": {"cell_A": [[-2.939, 5.365, 0.0], [-9.296, -5.365, 0.0], [0.0, 0.0, 50.4]], "symbols": "Zn Zn Zn O O O O O O O O Zn Sn Sn Zn Sn Sn O O O O O O O O Zn Zn Zn Zn Zn Zn O O O O O O O O Zn Sn Sn Zn Sn Sn O O O O O O O O Zn Zn Zn Zn Zn Zn O O O O O O O O Zn Sn Sn Zn Sn Sn O O O O O O O O Zn Zn Zn Zn Zn Zn O O O O O O O O Zn Sn Sn Zn Sn Sn O O O O O O O O Zn Zn Zn Zn Zn Zn O O O O O O O O Zn Sn Sn Zn Sn Sn O O O O O O O O Zn Zn Zn Ga Mo C Mo Ga Mo C Mo Ga Mo C Mo Ga Mo C Mo Ga Mo C Mo Ga Mo C Mo Ga Mo C Mo Ga Mo C Mo Ga Mo C Mo Ga Mo C Mo Ga Mo C Mo Ga Mo C Mo Ga Mo C Mo Ga Mo C Mo Ga Mo C Mo Ga Mo C Mo", "substrate_atoms": 140, "positions_from_the_learned_potential_A": [[-8.64, -0.34, 7.12], [-8.95, -3.84, 7.96], [-5.72, 1.66, 7.93], [-1.22, 0.62, 8.18], [-8.89, -1.94, 8.04], [-7.39, 0.72, 8.0], [-5.74, 3.48, 8.12], [-10.18, 0.59, 8.01], [-4.17, 0.65, 8.14], [-2.55, 3.33, 8.21], [-5.85, -1.99, 8.27], [-7.27, -1.12, 9.46], [-8.78, 1.63, 9.29], [-10.42, -1.15, 9.31], [-4.16, 4.21, 9.1], [-2.67, 1.54, 9.22], [-4.25, -1.08, 9.21], [-8.86, -0.19, 10.35], [-2.79, -0.18, 10.42], [-10.46, -2.86, 10.46], [-7.3, 2.49, 10.45], [-7.28, -2.9, 10.48], [-11.84, -0.32, 10.47], [-4.04, 2.52, 10.43], [-5.73, -0.32, 10.49], [-8.88, -3.86, 11.1], [-5.61, 1.56, 11.07], [-5.78, -1.98, 11.75], [-2.7, 3.38, 11.71], [-8.97, -0.12, 12.44], [-2.85, -0.12, 12.44], [-10.57, -1.11, 13.05], [-8.87, 1.76, 13.05], [-4.45, -1.11, 13.05], [-2.76, 1.76, 13.05], [-7.32, -1.1, 13.05], [-4.14, 4.26, 13.05], [-8.91, -3.78, 13.06], [-5.74, 1.59, 13.06], [-7.31, 2.52, 14.21], [-5.84, -0.16, 14.21], [-7.43, -2.85, 14.21], [-10.49, -2.85, 14.21], [-11.96, -0.16, 14.21], [-4.25, 2.52, 14.21], [-5.95, -1.91, 15.36], [-2.77, 3.45, 15.36], [-10.48, 0.78, 15.36], [-4.37, 0.78, 15.36], [-7.23, 0.78, 15.37], [-8.93, -2.08, 15.37], [-1.11, 0.78, 15.37], [-5.75, 3.28, 15.37], [-8.84, -0.2, 15.97], [-2.72, -0.2, 15.97], [-5.85, 1.65, 16.67], [-9.03, -3.71, 16.67], [-6.04, -1.86, 17.36], [-2.86, 3.51, 17.36], [-7.64, -2.84, 17.97], [-5.95, 0.02, 17.97], [-4.47, 2.52, 17.97], [-12.06, 0.02, 17.97], [-7.33, 2.53, 17.98], [-10.51, -2.84, 17.98], [-8.93, -0.15, 17.98], [-2.81, -0.15, 17.98], [-4.38, 0.79, 19.13], [-5.85, 3.47, 19.13], [-7.44, 0.79, 19.13], [-10.5, 0.79, 19.13], [-9.03, -1.9, 19.13], [-1.33, 0.79, 19.13], [-5.96, 1.72, 20.28], [-9.14, -3.65, 20.28], [-7.56, -0.96, 20.28], [-4.38, 4.41, 20.28], [-4.3, -0.95, 20.29], [-8.94, 1.55, 20.29], [-10.42, -0.95, 20.29], [-2.82, 1.55, 20.29], [-5.91, -1.94, 20.9], [-2.73, 3.43, 20.9], [-2.92, -0.08, 21.59], [-9.04, -0.08, 21.59], [-6.05, 1.77, 22.29], [-9.23, -3.59, 22.29], [-7.66, 0.79, 22.89], [-3.02, -1.71, 22.89], [-1.54, 0.79, 22.89], [-9.14, -1.71, 22.89], [-4.4, 0.8, 22.9], [-10.52, 0.8, 22.9], [-6.0, -1.88, 22.91], [-2.82, 3.48, 22.91], [-4.4, 4.42, 24.05], [-2.93, 1.73, 24.05], [-4.52, -0.95, 24.05], [-7.58, -0.95, 24.05], [-9.04, 1.73, 24.05], [-10.63, -0.95, 24.05], [-3.03, -0.02, 25.2], [-9.15, -0.02, 25.2], [-7.57, 2.67, 25.21], [-10.75, -2.69, 25.21], [-4.32, 2.68, 25.21], [-6.01, -0.18, 25.21], [-7.49, -2.69, 25.21], [-12.13, -0.18, 25.21], [-5.9, 1.7, 25.63], [-9.11, -3.68, 25.82], [-2.91, 3.56, 26.53], [-6.31, -1.72, 26.44], [-3.05, 0.09, 27.16], [-9.3, -0.01, 27.16], [-4.67, -0.94, 27.78], [-2.97, 1.93, 27.91], [-10.85, -0.95, 27.91], [-6.37, -3.45, 27.7], [-4.38, 4.45, 27.9], [-7.6, -0.95, 27.84], [-5.81, 1.7, 27.72], [-9.21, -3.61, 27.91], [-10.73, -2.66, 29.09], [-9.27, -5.34, 29.08], [-4.48, 2.7, 29.03], [-7.52, 2.5, 28.06], [-6.04, -0.02, 28.94], [-7.73, -2.67, 29.04], [-3.03, 3.63, 30.24], [-6.28, -1.67, 30.18], [-4.71, 0.97, 30.18], [-7.8, -4.39, 30.21], [-1.35, 0.99, 30.25], [-5.96, 3.53, 30.12], [-7.61, 1.04, 29.63], [-9.19, -1.88, 30.24], [-3.02, 0.04, 30.5], [-9.0, 0.04, 30.53], [-7.59, 2.61, 30.71], [-9.29, -5.32, 43.28], [-1.5, 0.93, 41.21], [-1.55, -0.85, 40.06], [-9.3, -5.32, 38.9], [-1.53, 0.95, 36.83], [-9.28, -5.32, 34.71], [-1.51, -0.82, 33.54], [-1.47, 0.95, 32.44], [-9.17, 0.04, 43.28], [-7.74, -4.43, 41.21], [-10.73, -0.85, 40.06], [-9.18, 0.04, 38.9], [-7.77, -4.42, 36.83], [-9.23, 0.02, 34.76], [-10.74, -0.87, 33.48], [-7.73, -4.4, 32.46], [-10.76, -2.64, 43.28], [-2.97, 3.62, 41.21], [-3.02, 1.83, 40.06], [-10.77, -2.64, 38.9], [-3.0, 3.63, 36.83], [-10.78, -2.63, 34.7], [-3.02, 1.84, 33.5], [-2.99, 3.62, 32.41], [-7.7, -2.64, 43.28], [-9.21, -1.75, 41.21], [-9.26, -3.53, 40.06], [-7.71, -2.64, 38.9], [-9.24, -1.74, 36.83], [-7.73, -2.66, 34.77], [-9.26, -3.54, 33.57], [-9.18, -1.78, 32.45], [-4.64, -2.64, 43.28], [-6.15, -1.75, 41.21], [-6.2, -3.53, 40.06], [-4.65, -2.64, 38.9], [-6.18, -1.74, 36.83], [-4.66, -2.6, 34.78], [-6.22, -3.52, 33.61], [-6.2, -1.71, 32.51], [-4.52, 2.73, 43.28], [-3.09, -1.75, 41.21], [-6.08, 1.83, 40.06], [-4.53, 2.73, 38.9], [-3.12, -1.74, 36.83], [-4.49, 2.74, 34.73], [-6.06, 1.85, 33.69], [-3.07, -1.76, 32.51], [-6.11, 0.04, 43.28], [-7.62, 0.93, 41.21], [-7.67, -0.85, 40.06], [-6.12, 0.04, 38.9], [-7.65, 0.95, 36.83], [-6.11, 0.03, 34.79], [-7.72, -0.89, 33.66], [-7.61, 0.91, 32.64], [-3.05, 0.04, 43.28], [-4.56, 0.93, 41.21], [-4.61, -0.85, 40.06], [-3.06, 0.04, 38.9], [-4.59, 0.95, 36.83], [-3.04, 0.06, 34.72], [-4.6, -0.84, 33.58], [-4.62, 0.94, 32.48]], "relaxed_positions_A": [[-8.64, -0.34, 7.12], [-8.95, -3.84, 7.96], [-5.72, 1.66, 7.93], [-1.22, 0.62, 8.18], [-8.89, -1.94, 8.04], [-7.39, 0.72, 8.0], [-5.74, 3.48, 8.12], [-10.18, 0.59, 8.01], [-4.17, 0.65, 8.14], [-2.55, 3.33, 8.21], [-5.85, -1.99, 8.27], [-7.27, -1.12, 9.46], [-8.78, 1.63, 9.29], [-10.42, -1.15, 9.31], [-4.16, 4.21, 9.1], [-2.67, 1.54, 9.22], [-4.25, -1.08, 9.21], [-8.86, -0.19, 10.35], [-2.79, -0.18, 10.42], [-10.46, -2.86, 10.46], [-7.3, 2.49, 10.45], [-7.28, -2.9, 10.48], [-11.84, -0.32, 10.47], [-4.04, 2.52, 10.43], [-5.73, -0.32, 10.49], [-8.88, -3.86, 11.1], [-5.61, 1.56, 11.07], [-5.78, -1.98, 11.75], [-2.7, 3.38, 11.71], [-8.97, -0.12, 12.44], [-2.85, -0.12, 12.44], [-10.57, -1.11, 13.05], [-8.87, 1.76, 13.05], [-4.45, -1.11, 13.05], [-2.76, 1.76, 13.05], [-7.32, -1.1, 13.05], [-4.14, 4.26, 13.05], [-8.91, -3.78, 13.06], [-5.74, 1.59, 13.06], [-7.31, 2.52, 14.21], [-5.84, -0.16, 14.21], [-7.43, -2.85, 14.21], [-10.49, -2.85, 14.21], [-11.96, -0.16, 14.21], [-4.25, 2.52, 14.21], [-5.95, -1.91, 15.36], [-2.77, 3.45, 15.36], [-10.48, 0.78, 15.36], [-4.37, 0.78, 15.36], [-7.23, 0.78, 15.37], [-8.93, -2.08, 15.37], [-1.11, 0.78, 15.37], [-5.75, 3.28, 15.37], [-8.84, -0.2, 15.97], [-2.72, -0.2, 15.97], [-5.85, 1.65, 16.67], [-9.03, -3.71, 16.67], [-6.04, -1.86, 17.36], [-2.86, 3.51, 17.36], [-7.64, -2.84, 17.97], [-5.95, 0.02, 17.97], [-4.47, 2.52, 17.97], [-12.06, 0.02, 17.97], [-7.33, 2.53, 17.98], [-10.51, -2.84, 17.98], [-8.93, -0.15, 17.98], [-2.81, -0.15, 17.98], [-4.38, 0.79, 19.13], [-5.85, 3.47, 19.13], [-7.44, 0.79, 19.13], [-10.5, 0.79, 19.13], [-9.03, -1.9, 19.13], [-1.33, 0.79, 19.13], [-5.96, 1.72, 20.28], [-9.14, -3.65, 20.28], [-7.56, -0.96, 20.28], [-4.38, 4.41, 20.28], [-4.3, -0.95, 20.29], [-8.94, 1.55, 20.29], [-10.42, -0.95, 20.29], [-2.82, 1.55, 20.29], [-5.91, -1.94, 20.9], [-2.73, 3.43, 20.9], [-2.92, -0.08, 21.59], [-9.04, -0.08, 21.59], [-6.05, 1.77, 22.29], [-9.23, -3.59, 22.29], [-7.66, 0.79, 22.89], [-3.02, -1.71, 22.89], [-1.54, 0.79, 22.89], [-9.14, -1.71, 22.89], [-4.4, 0.8, 22.9], [-10.52, 0.8, 22.9], [-6.0, -1.88, 22.91], [-2.82, 3.48, 22.91], [-4.4, 4.42, 24.05], [-2.93, 1.73, 24.05], [-4.52, -0.95, 24.05], [-7.58, -0.95, 24.05], [-9.04, 1.73, 24.05], [-10.63, -0.95, 24.05], [-3.03, -0.02, 25.2], [-9.15, -0.02, 25.2], [-7.57, 2.67, 25.21], [-10.75, -2.69, 25.21], [-4.32, 2.68, 25.21], [-6.01, -0.18, 25.21], [-7.49, -2.69, 25.21], [-12.13, -0.18, 25.21], [-5.89, 1.7, 25.68], [-9.11, -3.68, 25.87], [-2.91, 3.56, 26.56], [-6.33, -1.71, 26.46], [-3.04, 0.09, 27.18], [-9.29, -0.01, 27.19], [-4.66, -0.96, 27.78], [-2.97, 1.93, 27.93], [-10.85, -0.94, 27.92], [-6.41, -3.45, 27.68], [-4.38, 4.46, 27.91], [-7.6, -0.97, 27.84], [-5.79, 1.71, 27.72], [-9.22, -3.61, 27.93], [-10.74, -2.65, 29.13], [-9.27, -5.34, 29.1], [-4.5, 2.71, 29.05], [-7.53, 2.48, 28.03], [-6.04, -0.03, 28.95], [-7.73, -2.67, 29.06], [-3.03, 3.63, 30.24], [-6.26, -1.68, 30.18], [-4.72, 0.98, 30.19], [-7.79, -4.4, 30.23], [-1.35, 0.99, 30.28], [-5.96, 3.53, 30.2], [-7.63, 1.05, 29.52], [-9.19, -1.87, 30.25], [-3.02, 0.06, 30.49], [-8.95, 0.06, 30.56], [-7.59, 2.54, 30.73], [-9.3, -5.32, 43.3], [-1.51, 0.93, 41.23], [-1.56, -0.85, 40.08], [-9.31, -5.32, 38.92], [-1.54, 0.95, 36.85], [-9.3, -5.33, 34.76], [-1.52, -0.81, 33.58], [-1.48, 0.97, 32.47], [-9.18, 0.05, 43.3], [-7.75, -4.43, 41.23], [-10.74, -0.85, 40.08], [-9.19, 0.05, 38.92], [-7.78, -4.42, 36.85], [-9.23, 0.02, 34.8], [-10.74, -0.87, 33.54], [-7.76, -4.41, 32.49], [-10.77, -2.64, 43.3], [-2.98, 3.62, 41.23], [-3.03, 1.83, 40.08], [-10.78, -2.64, 38.92], [-3.01, 3.63, 36.85], [-10.79, -2.63, 34.76], [-3.03, 1.83, 33.55], [-3.0, 3.62, 32.45], [-7.71, -2.64, 43.3], [-9.22, -1.75, 41.23], [-9.27, -3.53, 40.08], [-7.72, -2.64, 38.92], [-9.25, -1.74, 36.85], [-7.73, -2.66, 34.81], [-9.26, -3.54, 33.64], [-9.21, -1.78, 32.47], [-4.65, -2.64, 43.3], [-6.16, -1.75, 41.23], [-6.21, -3.53, 40.08], [-4.67, -2.64, 38.92], [-6.19, -1.74, 36.85], [-4.66, -2.6, 34.82], [-6.25, -3.5, 33.63], [-6.21, -1.69, 32.52], [-4.53, 2.73, 43.3], [-3.1, -1.75, 41.23], [-6.09, 1.83, 40.08], [-4.55, 2.73, 38.92], [-3.13, -1.74, 36.85], [-4.5, 2.75, 34.78], [-6.06, 1.87, 33.73], [-3.09, -1.76, 32.52], [-6.12, 0.05, 43.3], [-7.63, 0.93, 41.23], [-7.68, -0.85, 40.08], [-6.14, 0.05, 38.92], [-7.66, 0.95, 36.85], [-6.11, 0.03, 34.83], [-7.74, -0.92, 33.69], [-7.62, 0.92, 32.72], [-3.06, 0.05, 43.3], [-4.57, 0.93, 41.23], [-4.62, -0.85, 40.08], [-3.08, 0.05, 38.92], [-4.6, 0.95, 36.85], [-3.05, 0.06, 34.76], [-4.62, -0.84, 33.6], [-4.64, 0.94, 32.5]], "largest_force_eV_per_A": 0.062}, "notes_on_the_results": {"warnings": ["Zn₂SnO₄'s bare levels, and so the dipole, are those of its partly filled plane, and may be far from a real surface's. So may the line-up, where the crystals hardly bond.", "The Fermi level has reached r²SCAN's own conduction band, whose carriers hold it back, so the barriers are less sure. The edges are read just behind the relaxed atoms.", "A negative barrier's size isn't reliable, since the edges were corrected after the charge had settled, and the k-mesh misses the band's extremum. It means that there is little or no barrier, and that the other is about the gap.", "The joined cell has rearranged, moving an atom of Zn in Zn₂SnO₄ by 1.8 Å, and another search could end elsewhere.", "Alone, the slab of Zn₂SnO₄ has rearranged, moving an atom of Zn by 1.8 Å, much as in the joined cell. Its bare levels are that slab's, and the work is measured against it."]}, "run_times": ["structure search with the learned potential PET-MAD and D3 (204 atoms): 705 s on 16 vCPUs (AMD EPYC).", "r²SCAN+rVV10 potentials and edges of a bulk crystal in our DFT code (14 atoms): 10 s on 16 vCPUs (AMD EPYC).", "HSE06 band edges of a bulk crystal in our DFT code (14 atoms): 15 s on 16 vCPUs (AMD EPYC).", "r²SCAN+rVV10 relaxation of a slab in our DFT code, 3 runs (64 to 204 atoms): 155 to 986 s each on 16 vCPUs (AMD EPYC, Intel Xeon).", "r²SCAN+rVV10 single point of a slab in our DFT code (204 atoms): 496 s on 60 vCPUs (Intel Xeon).", "r²SCAN+rVV10 single point of a slab in our DFT code, 2 runs (64 to 140 atoms): 56 to 224 s each on 16 vCPUs (AMD EPYC)."]}